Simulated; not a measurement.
{"film": "amorphous In–Zn oxide (In:Zn = 1:1)", "defect": "an added N₂ molecule", "series": "N₂ molecules in amorphous In–Zn oxide (In:Zn = 1:1), from site to site", "method": "Plane-wave PAW DFT in our DFT code, at the one k-point (¼, ¼, ¼) and at the film's own fixed lattice. r²SCAN found the structures, with the middle of a smooth cutoff at 330 eV in the searches and then at 540 eV. HSE06, DD-PBE0 and HISS are single points at those structures, at 510 eV. DD-PBE0 has 1/ε∞ = 0.248 of exact exchange, by the film's calculated ε∞, and HISS is a double range-separated hybrid. An even number of electrons was relaxed without spin, and then tested for a lower magnetic state in r²SCAN, but not in the hybrids. \"HSE06, relaxed\" is no single point, but has each structure converged again in HSE06. At each charge DFT relaxed starting structures about the site. Where a first round of those gave a form of the wanted sort, with an even number of electrons, a learned potential proposed more. The lowest form of that sort was taken, which needn't be the lowest in the cell. Where hops were searched, it then settled, step by step, into any lower minimum that it reaches with its charge kept, either over less than 0.2 eV or, if that minimum is no hop away, by a way no higher than its lowest hop. The film wasn't annealed about it. Only whole, neutral N₂ was searched. The first starts lay within about 3.5 Å of the chosen O, and were followed wherever they relaxed to. No dispersion correction was added, which would lower a molecule's energy in the film. Its turning and rattling are treated as harmonic vibrations, which is crude in a wide void. A hop moves the defect by over 1.5 Å, or changes which anions are bonded to each other. It keeps its charge all the way, and in r²SCAN has a barrier back of at least 0.15 eV. Ways on which the charge leaves for a band weren't aimed at, and don't count. A hop may only cross the void that it's in, and leaving that can take several times as much, so the lowest doesn't show how mobile it is. It starts beside its cell's widest void, so the barriers to leaving that are probably higher than those between narrower places. A hop's barrier is r²SCAN's highest saddle over the start, with no zero-point energy or correction for images. Where it has several, those within 0.1 eV of that one were tested too, and some lower ones, as where its prefactor is large. Its rate adds the waiting time over any of them that lengthens the wait by a quarter or more in some method. An untested one may still be the slowest. A rate is along that one way, and counts no time in any minimum but the start. A hop's end may fall further. A single hop may be undone, so these aren't the activation energies of diffusion. Climbing-image nudged elastic bands (NEBs) ran towards the likeliest neighbouring minima. A saddle was sought at each hump, and any that converged was relaxed down both sides, until saddles, or NEBs with no hump, joined the two ends, or a few rounds had run. The lowest hops found are given, with each sort of end in turn. Rates are from harmonic transition-state theory with quantum modes and no thermal expansion, times Skodje and Truhlar's tunnelling factor for a parabolic barrier. A prefactor is one saddle's rate divided by exp(−barrier/kT), so it includes the zero-point energy, which the barrier leaves out. Every method's rate has r²SCAN's prefactor, in which any other mode within 15 cm⁻¹ of zero counts as 15. The modes are the whole cell's, at the lower cutoff. Structures and charges are r²SCAN's. A way that was still unjoined after a few rounds of NEBs was dropped, unless those put it under every joined hop, in which case more were run. In, Ga and Zn count as bonded to O, F or N within 2.65, 2.35 and 2.5 Å, and to Cl within 0.35 more. Two anions are bonded within 2.1 Å, or 2.3 with Cl. A metal's count of O leaves out an added O₂. Its bond to O is broken or made if it passes that length by 0.15 Å on both sides.", "film's_making": "The film is modelled by 7 cubic, periodic and stoichiometric cells of 162 atoms, with no surface and no hydrogen of their own. A learned potential cooled each from a melt, at 10 K/ps from 1,900 to 700 K, at no pressure. 5 more of this film's cells were dropped for beginning to crystallise. r²SCAN relaxed the cells to zero pressure, though a cube keeps a shear stress of about 1 GPa, and aged them: it put a vacancy (neutral, and +2) or a proton at each O, or a hydride beside each metal atom, relaxed, undid that and relaxed again, and kept any form that was over 0.04 eV lower with no O–O or metal–metal bond. A wider search can still find lower ones. A sputtered or ALD film isn't made so, and its structure may differ.", "known_errors": "At 14 sites of seven such defects in two compositions, r²SCAN's search was repeated with about twice the starts and paths. Two, of F and Cl in an O's place, found lower starts and hadn't ended. Of the others' 14 lowest barriers, eight stayed within 0.05 eV, and six fell, by 3 to 23%, so a lower hop is often missed. Converged again in cells four times as large, in r²SCAN at the lower cutoff, 13 barriers moved by 0.06 eV (root mean square; 4% of their mean), and one of them by about 20%. Another, which moves 26 atoms, didn't converge there. At the same structures, 94 r²SCAN barriers, none of them O₂'s, differed in VASP by 0.05 eV (root mean square; 4% of their mean), and the oxide ion's by 9%. Against the RPA at the same structures, 131 barriers of F, Cl, N₂ and the oxide ion differed by 8% in r²SCAN, 4% in HSE06, 5% in DD-PBE0 and 14% in HISS (root mean squares, over their mean of 1.3 eV). These defects' prefactors weren't tested, and nor was the harmonic approximation.", "lab_check": "We know of no measured barrier or rate that is surely this defect's, so these values are unchecked.", "cell": {"atoms": "In36 Zn36 O90", "side_Å": 12.68, "film's_density_g/cm³": 6.32}, "site": "cell 3, site 82, an O that was chosen beside its cell's widest void", "charges": [{"charge": "0", "start": {"it_is": "an N₂ molecule", "bonds": ["N–N at 1.100 Å"], "its_anions": [{"atom": "N", "its_metals_(and_how_many_O_each_has)": "Zn at 2.41 Å (4 O), In at 2.55 Å (5 O)", "Bader_charge_e": -0.18}, {"atom": "N", "its_metals_(and_how_many_O_each_has)": "Zn at 2.50 Å (4 O)", "Bader_charge_e": 0.0}]}, "search": "26 relaxations at neighbouring places, 34 NEBs and 33 saddles, some of which may be the same", "hops": [{"hop": "N₂ moves to another place", "its_move_Å": 2.83, "saddles_on_the_way": 4, "at_the_highest": "a rearrangement on the way", "film's_change": {"furthest_move": "N by 2.90 Å", "move_over_0.5_Å": "2 N, 5 O, 8 Zn and 1 In", "bonds_broken": "3 In–O and 8 Zn–O", "bonds_made": "4 In–O and 7 Zn–O"}, "saddle": {"its_unstable_mode_moves_most": "Zn", "bonds": ["N–N at 1.098 Å"], "its_anions": [{"atom": "N", "its_metals_(and_how_many_O_each_has)": "In at 2.52 Å (5 O)", "Bader_charge_e": -0.04}, {"atom": "N", "its_metals_(and_how_many_O_each_has)": "Zn at 2.36 Å (4 O)", "Bader_charge_e": -0.08}], "moving_O's_metals": "In at 2.10 Å (6 O), In at 2.10 Å (5 O), In at 2.14 Å (5 O)", "atoms_within_3.5_Å_of_the_moving_O_xyz": "O 0.00 0.00 0.00; In -0.30 1.88 0.89; In -1.77 -0.90 -0.68; In 0.89 -1.59 1.12; Zn 0.48 1.23 -2.19; O -0.48 -1.65 -2.20; O 2.11 1.25 1.48; O 2.52 -1.56 -0.16; O -2.59 -0.63 1.33; O -0.51 2.67 -1.25; O -0.79 -2.26 2.16; O -0.35 1.25 2.99; O -2.69 0.53 -1.79", "imaginary_wavenumber_cm⁻¹": 48}, "end": {"it_is": "an N₂ molecule", "bonds": ["N–N at 1.096 Å"], "its_anions": [{"atom": "N", "its_metals_(and_how_many_O_each_has)": "In at 2.56 Å (5 O)", "Bader_charge_e": -0.05}, {"atom": "N", "its_metals_(and_how_many_O_each_has)": "Zn at 2.39 Å (4 O)", "Bader_charge_e": -0.06}]}, "end_over_the_start_eV": {"r²SCAN": 0.92, "HSE06": 0.72, "DD-PBE0": 0.72, "HISS": 0.44, "HSE06, relaxed": 0.72}, "barrier_eV": {"r²SCAN": 1.31, "HSE06": 1.15, "DD-PBE0": 1.15, "HISS": 1.01}, "barrier's_range_across_methods": {"eV": 0.3, "percent_of_their_mean": 26}, "zero-point_change_eV": 0.01, "other_saddles_that_slow_it": [{"over_r²SCAN's_highest_eV": {"r²SCAN": -0.13, "HSE06": -0.03, "DD-PBE0": -0.02, "HISS": 0.09}, "imaginary_wavenumber_cm⁻¹": 122, "zero-point_change_eV": -0.02, "prefactor_THz": {"100 °C": 9.8, "250 °C": 9.5, "400 °C": 9.4}}], "rates": {"100 °C": {"prefactor_THz": 77.0, "log10_of_the_rate_per_second": {"r²SCAN": -3.8, "HSE06": -2.3, "DD-PBE0": -2.4, "HISS": -1.9}, "range_in_decades": 2.0}, "250 °C": {"prefactor_THz": 97.0, "log10_of_the_rate_per_second": {"r²SCAN": 1.2, "HSE06": 2.1, "DD-PBE0": 2.0, "HISS": 2.4}, "range_in_decades": 1.2}, "400 °C": {"prefactor_THz": 110.0, "log10_of_the_rate_per_second": {"r²SCAN": 3.9, "HSE06": 4.5, "DD-PBE0": 4.5, "HISS": 4.7}, "range_in_decades": 0.8}}, "notes": ["At the saddle, a run in relaxed HSE06 failed.", "Its rates count the other saddle given too, while the barrier and the prefactor beside them are those of r²SCAN's highest alone. A height over it is from single points at both saddles, as the search left them, with spin tested only at a narrow gap.", "Much of the cell rearranges on the way, so its barrier and prefactor may depend strongly on the cell's size."]}], "barriers_of_the_other_hops_that_were_found,_in_r²SCAN_at_the_lower_cutoff_eV": [1.75, 2.23], "notes": ["While its hops were searched, it settled 0.42 eV under the first search's lowest form, in r²SCAN, and they start from there."]}], "note_on_the_runs": "A run of rough relaxations has up to four, with the time of all and the steps of the longest.", "run_times": ["rough r²SCAN relaxations of a search, in our DFT code, 7 runs (164 atoms): 463 to 1,066 s each on 4 vCPUs (AMD EPYC, AMD EPYC 9755).", "rough r²SCAN bands, with their saddles and descents, in our DFT code, 34 runs (164 atoms): 199 to 11,704 s each on 4 vCPUs (AMD EPYC, AMD EPYC 9755, Intel Xeon).", "r²SCAN saddle search and single point, in our DFT code (164 atoms): 232 s on 8 vCPUs (AMD EPYC).", "single points in HSE06, DD-PBE0, HISS, with the search for lower states, in our DFT code, 2 runs (164 atoms): 37 s each on one H100.", "r²SCAN relaxation and single point, in our DFT code (164 atoms): 302 s on 8 vCPUs (AMD EPYC 9755).", "HSE06 relaxation and single point, in our DFT code (164 atoms): 22 s on one H100.", "the whole cell's rough r²SCAN force constants, by finite differences, in our DFT code, 3 runs (164 atoms): 179 to 217 s each on one H100.", "single points in r²SCAN, HSE06, DD-PBE0, HISS, with the search for lower states, in our DFT code, 2 runs (164 atoms): 39 to 46 s each on one H100."]}